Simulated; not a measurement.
{"material": "A monolayer of PbTe, of SnS's type, with 180° walls", "method": "Plane-wave PAW DFT in VASP, with static nuclei and no spin or spin–orbit coupling, for a free-standing layer. The layer's type of structure is assumed, and it may never have been made in that form. The FFT grids are set by hand, so that compared runs share them, and VASP warns wherever one is under its accurate size.", "definitions": "The layer has two puckered planes, in a rectangular cell of 4 atoms. Its polar shift is the metals' along x (armchair), against the chalcogens that they face across the layer.", "known_errors": ["These walls weren't checked against measurements. Their energy follows the depth of the polar well, which differs widely between the methods."], "notes_on_the_results": {"doubts": ["No result for r²SCAN+rVV10: The layer has no polar well, and so no wall.", "No result for PBEsol: The layer has no polar well, and so no wall.", "No result for LDA: The layer has no polar well, and so no wall."]}, "run_times": ["r²SCAN+rVV10 relaxation in VASP (4 atoms): 481 s on 32 vCPUs (Intel Xeon).", "r²SCAN+rVV10 relaxation in VASP (4 atoms): 210 s on 16 vCPUs (AMD EPYC).", "r²SCAN+rVV10 relaxation in VASP (4 atoms): 99 s on 8 vCPUs (AMD EPYC).", "PBEsol relaxation in VASP, 2 runs (4 atoms): 66 to 662 s each on 8 vCPUs (AMD EPYC).", "LDA relaxation in VASP, 2 runs (4 atoms): 46 to 656 s each on 8 vCPUs (AMD EPYC)."]}